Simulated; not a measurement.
{"formula": "ZnIn3AsTe4", "space_group": "P1", "property": "Seebeck coefficient against doping and temperature", "of": {"carriers": "holes"}, "method": {"name": "Boltzmann equation at a constant relaxation time, on HSE06's bands with spin–orbit coupling, as our own script fitted them to its levels and r²SCAN's", "program": "The DFT code and BoltzTraP2 26.3.1", "known_error": "In our tests on 16 doped crystals with gaps under 1 eV in r²SCAN, it missed 66 measured coefficients by 20 μV/K in the median, and nine in ten by under 70."}, "notes": ["BoltzTraP2 interpolated the bands from 428 k-points that symmetry leaves distinct, and misses further points near the edges by about 3 meV.", "Each mass is that of one parabolic band with as many holes and the same conductivity or Seebeck coefficient.", "The values without an axis are for grains of all orientations side by side. In so low a symmetry the axes are the conductivity's principal ones, which are found anew at each doping and temperature.", "While one sign of carrier conducts, the coefficient depends on how the relaxation time changes with energy, and not on its length. The second set of values has scattering in proportion to the density of states, which in doped crystals missed measurements by more, nearly always falling short, and sometimes had the wrong sign.", "The highest power factor is sought among the dopings of 10¹⁷ to 10²¹ per cm³ that give the coefficient the carriers' own sign, and leave the Fermi level within 0.5 eV of the gap.", "Doping only moves the Fermi level in the static crystal's bands, which is crude at 10²¹ per cm³. Phonon drag and polarons are left out, and whether the crystal can be so doped or so heated isn't calculated.", "The remaining notes are on the crystal's structure and ground state.", "Without spin–orbit coupling, a narrow gap in r²SCAN+rVV10 of a compound of Sb, Te, Hg or Tl can be too wide as well as too narrow.", "With spin–orbit coupling a gap in r²SCAN+rVV10 is usually too narrow, so it needn't be nearer the real one than the gap without."], "caution": "Some of these results are doubtful; see the notes after them.", "values": {"net_doping_per_cm3": [1e+18, 1e+19, 1e+20, 1e+21], "seebeck_coefficient_microvolt_per_K": {"300 K": [442, 255, 101, 28], "600 K": [549, 353, 172, 55], "900 K": [608, 412, 223, 78]}, "seebeck_coefficient_with_scattering_by_density_of_states_microvolt_per_K": {"300 K": [344, 173, 62, 7], "600 K": [470, 278, 115, 13], "900 K": [526, 338, 157, 23]}, "seebeck_coefficient_by_axis_microvolt_per_K": {"best conducting": {"300 K": [431, 246, 99, 29], "600 K": [544, 348, 170, 56], "900 K": [605, 408, 220, 80]}, "second": {"300 K": [437, 251, 101, 28], "600 K": [547, 352, 172, 54], "900 K": [608, 411, 223, 78]}, "third": {"300 K": [466, 272, 103, 28], "600 K": [557, 360, 175, 54], "900 K": [612, 415, 224, 76]}}, "conductivity_over_relaxation_time_1e18_per_ohm_m_s": {"300 K": [0.058, 0.57, 5.4, 42], "600 K": [0.054, 0.54, 5.2, 41], "900 K": [0.05, 0.5, 4.9, 38]}, "conductivity_over_relaxation_time_by_axis_1e18_per_ohm_m_s": {"best conducting": {"300 K": [0.067, 0.64, 5.8, 44], "600 K": [0.058, 0.58, 5.5, 42], "900 K": [0.053, 0.53, 5.1, 40]}, "second": {"300 K": [0.061, 0.6, 5.5, 43], "600 K": [0.056, 0.55, 5.3, 42], "900 K": [0.052, 0.52, 5.0, 39]}, "third": {"300 K": [0.046, 0.47, 5.0, 39], "600 K": [0.048, 0.48, 4.8, 38], "900 K": [0.046, 0.46, 4.5, 36]}}, "undoped_seebeck_coefficient_microvolt_per_K": {"600 K": -630, "900 K": -393}, "undoped_seebeck_coefficient_with_scattering_by_density_of_states_microvolt_per_K": {"600 K": -999, "900 K": -665}, "undoped_seebeck_coefficient_by_axis_microvolt_per_K": {"best conducting": {"600 K": -635, "900 K": -429}, "second": {"600 K": -661, "900 K": -393}, "third": {"600 K": -593, "900 K": -353}}, "undoped_conductivity_over_relaxation_time_1e18_per_ohm_m_s": {"600 K": 2.5e-05, "900 K": 0.0023}, "undoped_conductivity_over_relaxation_time_by_axis_1e18_per_ohm_m_s": {"best conducting": {"600 K": 2.6e-05, "900 K": 0.0024}, "second": {"600 K": 2.6e-05, "900 K": 0.0024}, "third": {"600 K": 2.4e-05, "900 K": 0.0021}}, "undoped_carriers_of_each_sign_per_cm3": {"600 K": 92000000000000.0, "900 K": 9800000000000000.0}, "fermi_level_below_the_valence_band_top_eV": {"300 K": [-0.06, 0.01, 0.11, 0.4], "600 K": [-0.19, -0.06, 0.09, 0.39], "900 K": [-0.34, -0.16, 0.04, 0.37]}, "conductivity_mass_in_electron_masses": {"300 K": [0.49, 0.5, 0.52, 0.67], "600 K": [0.52, 0.53, 0.54, 0.69], "900 K": [0.56, 0.56, 0.58, 0.73]}, "seebeck_mass_in_electron_masses": {"300 K": [0.67, 0.71, 0.78, 0.94], "600 K": [0.77, 0.78, 0.81, 0.93], "900 K": [0.82, 0.82, 0.84, 0.9]}, "highest_power_factor_over_relaxation_time_1e10_W_per_m_K2_s": {"300 K": 5.6, "600 K": 16, "900 K": 29}, "doping_at_that_power_factor_per_cm3": {"300 K": 7e+19, "600 K": 2e+20, "900 K": 3e+20}, "seebeck_coefficient_at_that_power_factor_microvolt_per_K": {"300 K": 122, "600 K": 130, "900 K": 137}, "gap_of_these_bands_eV": 1.2}, "structure": {"cell": {"a": 6.144, "b": 7.514, "c": 7.537, "alpha": 80.52, "beta": 65.92, "gamma": 65.89}, "sites": [["Zn", "1a", 0, 0, 0], ["In", "1a", 0.2187, 0.3897, 0.1859], ["In", "1a", 0.6089, 0.192, 0.6133], ["In", "1a", 0.7928, 0.5871, 0.8097], ["As", "1a", 0.6764, 0.2766, 0.9063], ["Te", "1a", 0.085, 0.062, 0.2972], ["Te", "1a", 0.2682, 0.5254, 0.493], ["Te", "1a", 0.4283, 0.8893, 0.685], ["Te", "1a", 0.8185, 0.7157, 0.127]], "relaxed_in": "r²SCAN+rVV10", "starting_structure": "a guess, made by putting other elements into another crystal's structure, and relaxing or resizing it with learned potentials"}, "ground_state": {"method": "r²SCAN+rVV10", "program": "dft", "energy_above_hull_meV_per_atom": 1, "magnetic_order": "none"}, "notes_on_the_results": {"notes": ["The bands are r²SCAN's, corrected by a fit to HSE06's own levels at 44 k-points. Near the edges the fit misses a point that is left out of it by about 2 meV, on average.", "The bands have a gap of 1.20 eV, against a gap of 0.92 eV in r²SCAN with spin–orbit coupling.", "Within 0.3 eV of their top, the valence bands have maxima at Γ (one valley) and at Γ (one valley, 0.03 eV lower).", "The undoped values hang on the gap, and the coefficient above all on the assumption that electrons and holes have the same relaxation time. At 600 and 900 K they hold only for a perfect crystal, since a real one's defects can outnumber so few carriers. At 600 K the coefficient can be tens of μV/K off, since the sums count no state over 18 kT from the Fermi level. At 300 K the gap is too wide for the sums to give them."]}, "run_times": {"this_property": ["r²SCAN single point (9 atoms, 36 k-points): 15 s on 4 vCPUs (AMD EPYC).", "r²SCAN single point (9 atoms, 150 k-points): 21 s on 16 vCPUs (AMD EPYC).", "r²SCAN single point with band energies (9 atoms, 36 k-points, bands at 154 k-points): 21 s on 16 vCPUs (AMD EPYC).", "r²SCAN single point with band energies (9 atoms, 36 k-points, bands at 7 k-points): 19 s on 4 vCPUs (AMD EPYC).", "r²SCAN+SOC single point with band energies, 6 runs (9 atoms, 36 k-points): from 28 s (bands at 14 k-points) to 72 s (bands at 108 k-points) on 16 vCPUs (AMD EPYC), summing to 5.4 min.", "Gaussian-process model of a hybrid's correction to the bands, 3 runs: 2 s each on 4 vCPUs (AMD EPYC), summing to 6 s.", "HSE06+SOC single point with band energies, 3 runs (9 atoms, 3×3×3 k-mesh, light settings): from 1.7 min (bands at 9 k-points) to 3.0 min (bands at 12 k-points) on 32 vCPUs, summing to 6.4 min.", "BoltzTraP2, band interpolation and Boltzmann transport (9 atoms, 10 bands, 428 irreducible k-points): 7 s on 4 vCPUs (AMD EPYC).", "BoltzTraP2, band interpolation and search for valleys (9 atoms, 10 bands, 428 irreducible k-points): 5 s on 4 vCPUs (AMD EPYC).", "Together these used 5.1 vCPU-hours."]}}